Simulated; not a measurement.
{"formula": "Na4OAt2", "space_group": "I4/mmm", "property": "band gap", "method": {"name": "HSE06, without phonons or spin–orbit coupling, but for the values that name the coupling", "program": "dft", "known_error": "We have no test against measurement on compounds of Po or At, and in our tests on 56 of Tl, Pb or Bi, HSE06 without spin–orbit coupling missed the measured gap by 0.5 eV on average, and was usually too wide."}, "notes": ["The change that spin–orbit coupling makes to the gap is from HSE06 made self-consistent with it.", "In our tests on 16 gaps under 4 eV, HSE06 with the coupling was 0.2 eV narrower than measured on average, and it can be 1 eV narrower in an ionic crystal.", "The remaining notes are on the crystal's structure and ground state.", "Nearly all the compounds of At from which the hull is built are copies of like elements' compounds, so a missing competing phase is likelier than usual.", "Spin–orbit coupling, left out unless a result names it, is strong in At. In our r²SCAN tests it raised four astatides' formation energies by 0.2 eV per At atom, lowered KAtF₄'s by as much, and narrowed the astatides' gaps by up to 0.9 eV."], "structure": {"cell": {"a": 4.677, "c": 16.244}, "sites": [["Na", "4c", 0, 0.5, 0], ["Na", "4e", 0, 0, 0.1386], ["O", "2a", 0, 0, 0], ["At", "4e", 0, 0, 0.3463]], "relaxed_in": "r²SCAN+rVV10", "starting_structure": "a guess, made by putting other elements into another crystal's structure, with its cell estimated from like compounds, by learned potentials and a fit to DFT's volumes"}, "values": {"band_gap_eV": 2.97, "gap_type": "direct", "valence_top_at": "Γ", "conduction_bottom_at": "Γ", "least_direct_gap_eV": 2.97, "band_gap_with_spin_orbit_eV": 2.57, "least_direct_gap_with_spin_orbit_eV": 2.57}, "ground_state": {"method": "r²SCAN+rVV10", "program": "dft", "energy_above_hull_meV_per_atom": 0, "band_gap_eV": 2.35, "band_gap_with_spin_orbit_eV": 2.16, "magnetic_order": "none"}, "run_times": {"this_property": ["HSE06 single point with band energies (7 atoms, 75 k-points, bands at 4 k-points): 33 s on 16 vCPUs (Intel Xeon).", "HSE06 single point (7 atoms, 25 k-points): 5 s on 16 vCPUs (AMD EPYC).", "HSE06+SOC single point (7 atoms, 25 k-points): 45 s on 16 vCPUs (Intel Xeon).", "Together these used 22 vCPU-minutes."]}}